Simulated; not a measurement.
{"film": "amorphous In–Ga–Zn oxide (In:Ga:Zn = 3:2:1)", "defect": "one Cl in place of an O", "series": "Cl atoms in place of O in amorphous In–Ga–Zn oxide (In:Ga:Zn = 3:2:1), from site to site", "method": "Plane-wave PAW DFT in our DFT code, at the one k-point (¼, ¼, ¼) and at the film's own fixed lattice. r²SCAN found the structures, with the middle of a smooth cutoff at 330 eV in the searches and then at 540 eV. HSE06, DD-PBE0 and HISS are single points at those structures, at 510 eV. DD-PBE0 has 1/ε∞ = 0.267 of exact exchange, by the film's calculated ε∞, and HISS is a double range-separated hybrid. An even number of electrons was relaxed without spin, and then tested for a lower magnetic state in r²SCAN, but not in the hybrids. \"HSE06, relaxed\" is no single point, but has each structure converged again in HSE06. At each charge DFT relaxed starting structures about the site. Where a first round of those gave a form of the wanted sort, with an even number of electrons, a learned potential proposed more. The lowest form of that sort was taken, which needn't be the lowest in the cell. Where hops were searched, it then settled, step by step, into any lower minimum that it reaches with its charge kept, either over less than 0.2 eV or, if that minimum is no hop away, by a way no higher than its lowest hop. The film wasn't annealed about it. At +1 it's the ion Cl⁻ at the chosen O's site, or within 2.5 Å of it. At −1, r²SCAN searched for a form that traps two further electrons on metals, of which one lies within 4.2 Å of that site or of the ion. Where there is none, or the level (+1/−1) lies over the conduction edge, it's a shallow donor as far as this search shows, and any such trap is at most metastable. Its starts had the ion at or beside its site, so that form and level are for an ion that has had no time to diffuse away. Parting into a neutral vacancy and a distant ion is often lower, and is estimated apart, where both were calculated. That adds the vacancy's formation energy to that of the added ion that is its cell's lowest in r²SCAN, with no interaction or barrier. Charge 0 wasn't searched, since all three traps of one electron that we tested gave it to the band in a larger cell. A hop moves the defect by over 1.5 Å, or changes which anions are bonded to each other. It keeps its charge all the way, and in r²SCAN has a barrier back of at least 0.15 eV. Ways on which the charge leaves for a band weren't aimed at, and don't count. A move of under 2.5 Å counts only if the ion both loses a metal and gains one. Changing places with an O was hardly searched. A hop may only cross the void that it's in, and leaving that can take several times as much, so the lowest doesn't show how mobile it is. Its hops were aimed at places between the film's atoms. Most leave its own site vacant, though an O may move in. Those by way of a second vacancy, which may be far lower, weren't searched. A hop's barrier is r²SCAN's highest saddle over the start, with no zero-point energy or correction for images. Where it has several, those within 0.1 eV of that one were tested too, and some lower ones, as where its prefactor is large. Its rate adds the waiting time over any of them that lengthens the wait by a quarter or more in some method. An untested one may still be the slowest. A rate is along that one way, and counts no time in any minimum but the start. A hop's end may fall further. A single hop may be undone, so these aren't the activation energies of diffusion. Climbing-image nudged elastic bands (NEBs) ran towards the likeliest neighbouring minima. A saddle was sought at each hump, and any that converged was relaxed down both sides, until saddles, or NEBs with no hump, joined the two ends, or a few rounds had run. The lowest hops found are given, with each sort of end in turn. Rates are from harmonic transition-state theory with quantum modes and no thermal expansion, times Skodje and Truhlar's tunnelling factor for a parabolic barrier. A prefactor is one saddle's rate divided by exp(−barrier/kT), so it includes the zero-point energy, which the barrier leaves out. Every method's rate has r²SCAN's prefactor, in which any other mode within 15 cm⁻¹ of zero counts as 15. The modes are the whole cell's, at the lower cutoff. Structures and charges are r²SCAN's. A way that was still unjoined after a few rounds of NEBs was dropped, unless those put it under every joined hop, in which case more were run. In, Ga and Zn count as bonded to O, F or N within 2.65, 2.35 and 2.5 Å, and to Cl within 0.35 more. Two anions are bonded within 2.1 Å, or 2.3 with Cl. A metal's count of O leaves out an added O₂. Its bond to O is broken or made if it passes that length by 0.15 Å on both sides.", "film's_making": "The film is modelled by 8 cubic, periodic and stoichiometric cells of 174 atoms, with no surface and no hydrogen of their own. A learned potential cooled each from a melt, at 10 K/ps from 1,900 to 700 K, at no pressure. r²SCAN relaxed the cells to zero pressure, though a cube keeps a shear stress of about 1 GPa, and aged them: it put a vacancy (neutral, and +2) or a proton at each O, or a hydride beside each metal atom, relaxed, undid that and relaxed again, and kept any form that was over 0.04 eV lower with no O–O or metal–metal bond. A wider search can still find lower ones. A sputtered or ALD film isn't made so, and its structure may differ.", "known_errors": "At 14 sites of seven such defects in two compositions, r²SCAN's search was repeated with about twice the starts and paths. Two, of F and Cl in an O's place, found lower starts and hadn't ended. Of the others' 14 lowest barriers, eight stayed within 0.05 eV, and six fell, by 3 to 23%, so a lower hop is often missed. Converged again in cells four times as large, in r²SCAN at the lower cutoff, 13 barriers moved by 0.06 eV (root mean square; 4% of their mean), and one of them by about 20%. Another, which moves 26 atoms, didn't converge there. At the same structures, 94 r²SCAN barriers, none of them O₂'s, differed in VASP by 0.05 eV (root mean square; 4% of their mean), and the oxide ion's by 9%. Against the RPA at the same structures, 131 barriers of F, Cl, N₂ and the oxide ion differed by 8% in r²SCAN, 4% in HSE06, 5% in DD-PBE0 and 14% in HISS (root mean squares, over their mean of 1.3 eV). These defects' prefactors weren't tested, and nor was the harmonic approximation.", "lab_check": "We know of no measured barrier or rate that is surely this defect's, so these values are unchecked.", "cell": {"atoms": "In36 Ga24 Zn12 O102", "side_Å": 13.08, "film's_density_g/cm³": 6.15}, "site": "cell 2, site 82 (In2Zn), an O that was chosen at random, apart from its cell's others", "charges": [{"charge": "+1", "start": {"it_is": "a chloride ion", "its_anions": [{"atom": "Cl", "its_metals_(and_how_many_O_each_has)": "In at 2.51 Å (4 O), Zn at 2.58 Å (3 O), In at 2.64 Å (4 O)", "Bader_charge_e": -0.63}]}, "search": "18 relaxations at neighbouring places, 8 NEBs and 9 saddles, some of which may be the same", "hops": [{"hop": "Cl moves to another place", "its_move_Å": 3.14, "its_metals": {"kept": "In", "lost": "InZn", "gained": "Zn"}, "from_its_site_at_the_start_and_the_end_Å": [0.4, 2.9], "an_O_ends_within_1_Å_of_where_it_was": false, "saddles_on_the_way": 1, "film's_change": {"furthest_move": "Cl by 3.14 Å", "move_over_0.5_Å": "1 Cl, 4 O and 1 Ga", "bonds_broken": "1 Zn–O", "bonds_made": "1 Ga–O and 2 Zn–O"}, "saddle": {"its_unstable_mode_moves_most": "Cl", "its_anions": [{"atom": "Cl", "its_metals_(and_how_many_O_each_has)": "In at 2.42 Å (4 O), In at 2.74 Å (4 O), Zn at 2.84 Å (3 O)", "Bader_charge_e": -0.65}], "atoms_within_3.5_Å_of_the_moving_Cl_xyz": "Cl 0.00 0.00 0.00; In 0.97 -1.62 -1.52; In 0.53 -1.83 1.96; O -0.17 2.41 1.35; Zn 1.58 2.28 0.64; O 1.25 -2.71 0.28; Ga -0.63 1.25 2.70; O -0.94 2.23 -1.88; O -0.56 -0.92 -2.87; O 0.60 -0.07 3.03; O -2.21 0.38 2.40", "imaginary_wavenumber_cm⁻¹": 54}, "end": {"it_is": "a chloride ion", "its_anions": [{"atom": "Cl", "its_metals_(and_how_many_O_each_has)": "In at 2.56 Å (4 O), Zn at 2.64 Å (3 O)", "Bader_charge_e": -0.68}]}, "end_over_the_start_eV": {"r²SCAN": 0.33, "HSE06": 0.35, "DD-PBE0": 0.36, "HISS": 0.44, "HSE06, relaxed": 0.35}, "barrier_eV": {"r²SCAN": 0.7, "HSE06": 0.66, "DD-PBE0": 0.66, "HISS": 0.68, "HSE06, relaxed": 0.66}, "barrier's_range_across_methods": {"eV": 0.05, "percent_of_their_mean": 7}, "repeats": [{"method": "r²SCAN in VASP 6.6.1, with its usual PAW potentials (In_d, Ga_d, Zn, O and Cl), at 600 eV and at the same k-point and structures. Where a filled level lies within 0.5 eV of the conduction edge, the lower of a singlet and a triplet is taken. A charged cell's PBEsol start warns of BRMIX, as it begins from neutral atoms.", "barrier_eV": 0.71}], "zero-point_change_eV": 0.0, "rates": {"100 °C": {"prefactor_THz": 0.91, "log10_of_the_rate_per_second": {"r²SCAN": 2.5, "HSE06": 3.1, "DD-PBE0": 3.1, "HISS": 2.8, "HSE06, relaxed": 3.0}, "range_in_decades": 0.6}, "250 °C": {"prefactor_THz": 0.93, "log10_of_the_rate_per_second": {"r²SCAN": 5.2, "HSE06": 5.6, "DD-PBE0": 5.6, "HISS": 5.4, "HSE06, relaxed": 5.6}, "range_in_decades": 0.5}, "400 °C": {"prefactor_THz": 0.94, "log10_of_the_rate_per_second": {"r²SCAN": 6.7, "HSE06": 7.1, "DD-PBE0": 7.1, "HISS": 6.9, "HSE06, relaxed": 7.0}, "range_in_decades": 0.4}}}], "barriers_of_the_other_hops_that_were_found,_in_r²SCAN_at_the_lower_cutoff_eV": [1.45, 2.94]}], "note_on_the_runs": "A run of rough relaxations has up to four, with the time of all and the steps of the longest.", "run_times": ["rough r²SCAN relaxations of a search, in our DFT code, 5 runs (174 atoms): 484 to 1,157 s each on 4 vCPUs (AMD EPYC, AMD EPYC 9755, Intel Xeon).", "rough r²SCAN bands, with their saddles and descents, in our DFT code, 8 runs (174 atoms): 498 to 1,772 s each on 4 vCPUs (AMD EPYC, AMD EPYC 9755).", "r²SCAN saddle search and single point, in our DFT code (174 atoms): 314 s on 8 vCPUs (AMD EPYC 9755).", "single points in HSE06, DD-PBE0, HISS, with the search for lower states, in our DFT code, 2 runs (174 atoms): 41 to 46 s each on one H100.", "HSE06 saddle search and single point, in our DFT code (174 atoms): 46 s on one H100.", "r²SCAN relaxation and single point, in our DFT code (174 atoms): 498 s on 8 vCPUs (Intel Xeon).", "HSE06 relaxation and single point, in our DFT code (174 atoms): 27 s on one H100.", "the whole cell's rough r²SCAN force constants, by finite differences, in our DFT code, 2 runs (174 atoms): 209 to 236 s each on one H100."]}